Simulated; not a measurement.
{"formula": "Cs2Ba(O2)2", "space_group": "I-42d", "property": "orbital make-up of the electronic states", "method": {"name": "r²SCAN, with Löwdin's projections of the states", "program": "our DFT code", "known_error": "In our tests on 61 crystals, our DFT code and VASP agreed within 0.05 eV on a centre and 1 point on a share nine times in ten, but another choice of orbitals often changes a share by 10 to 60% of itself, and typically moves a centre by 0.1 eV, or by 0.3 for an early metal's d and 0.7 for a metal's p."}, "notes": ["Our DFT code projects the states on free atoms' orbitals, made orthogonal by Löwdin's method, and our own script averages over energy, so counts and shares are approximate.", "A shell's centre is the mean energy of the middle 80% of its filled states, over all its element's atoms, and its marks are the means around their 10% and 90% points. Its count includes its share of the bonds, so a formally empty shell has one too.", "What a shell has below the lowest energy that is counted, as in the 2s bands of N, O and F, is left out, so its count can be short.", "Energies are from the valence-band top, and states are counted down to −12 eV, or −17 for Cs 5p and Ba 5p. A shell may have gaps between its marks, so its centre is a mean and needn't be a level. Weight in a distant band can pull a mark far out, and the centre too.", "The shares of the highest filled and the lowest empty state are means over any states that are degenerate with them. Those within 0.3 eV can differ, since a flatter band nearby can outweigh that state.", "The empty d shell of Ba is projected on for the shares, and not for the counts.", "The empty d shell of Cs isn't projected on, so the other atoms' shares take in part of that weight.", "The d shell of Ba is wide enough to take in part of the neighbours' states, so its weight in the filled states can be too high.", "These states are calculated without spin–orbit coupling, which would split Ba 5p and Cs 5p.", "The remaining notes are on the crystal's structure and ground state.", "The gap in r²SCAN is typically 20 to 30% too narrow, by our tests."], "caution": "Some of these results are doubtful; see the notes after them.", "structure": {"cell": {"a": 9.435, "c": 7.206}, "sites": [["Cs", "8d", 0.3533, 0.25, 0.125], ["Ba", "4a", 0, 0, 0], ["O", "16e", 0.0556, 0.2211, 0.222]], "relaxed_in": "r²SCAN", "starting_structure": "a guess, made by putting other elements into another crystal's structure, and relaxing or resizing it with learned potentials"}, "values": {"filled_shells": {"Cs 5p": {"electrons_per_atom": 5.9, "centre_eV": -8.36, "lower_mark_eV": -8.8, "upper_mark_eV": -7.7}, "Ba 5p": {"electrons_per_atom": 5.9, "centre_eV": -11.27, "lower_mark_eV": -11.6, "upper_mark_eV": -9.5}, "O 2p": {"electrons_per_atom": 4.7, "centre_eV": -2.59, "lower_mark_eV": -5.3, "upper_mark_eV": -0.1}}, "shares_within_0.3_eV_of_the_valence_band_top_percent": {"O 2p": 94, "Ba 5d": 1, "the rest": 5}, "shares_within_0.3_eV_of_the_conduction_band_bottom_percent": {"O 2p": 18, "Ba 5d": 7, "the rest": 74}, "shares_of_the_highest_filled_state_percent": {"O 2p": 96, "Ba 5d": 1, "the rest": 4}, "shares_of_the_lowest_empty_state_percent": {"O 2p": 17, "Ba 5d": 2, "the rest": 81}}, "ground_state": {"method": "r²SCAN", "program": "our DFT code", "energy_above_hull_meV_per_atom": 0, "magnetic_order": "none"}, "notes_on_the_results": {"notes": ["The highest energy at which Cs 5p holds most of the states is −7.88 eV, and the next band begins 2.70 eV above that. The highest energy at which Ba 5p holds most of the states is −10.88 eV, and the next band begins 1.85 eV above that.", "The rest of the states lies in shells that aren't named, such as most elements' outer s, or in no orbital, as between the atoms. At the conduction-band bottom it is so large that the named shells are a poor description. Most metals' empty p shells aren't projected on, so their neighbours' counts and shares take in part of that weight."]}, "run_times": {"this_property": ["Our DFT code, r²SCAN single point with density of states, 2 runs (14 atoms, 5×5×5 k-mesh, 10×10×10 k-mesh for the density of states): 46 to 59 s each on 16 vCPUs (Intel Xeon).", "Of these, the runs added for the analysis of the shells (methods run: r²SCAN) used 12 vCPU-minutes.", "Of these, the runs added for the analysis of the band edges (methods run: r²SCAN) used 16 vCPU-minutes.", "A calculation may also rest on runs that weren't added for it."]}}